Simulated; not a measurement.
{"material": "P4/nmm SmSF(001) on F-43m GaP(100)", "family": "junctions of semiconductors and insulators", "design": {"substrate": "GaP", "film": "SmSF", "fit": 1}, "method": "One abrupt interface between two stoichiometric slabs in vacuum, at 0 K, with the film strained to the substrate. Indices are on the axes of each space group's standard setting. Each crystal was relaxed beforehand in r²SCAN+rVV10 in VASP. The learned potential PET-MAD ranked its faces and endings, and with D3 chose the arrangement, and but for magnetic metals and some other magnets set the film's thinning and inner displacements and each slab's far face, which DFT holds as they are. r²SCAN+rVV10 in our DFT code (PAW, 480 eV, dipole correction) relaxed up to 6 Å on each side of the interface, and the same atoms of each slab alone, for up to three pairs of endings. The values are those of the pair with the highest work of separation less the cost of its two cuts, which is the potential's less what the bare slabs gain in DFT. Band edges are those of the unstrained bulk crystals in HSE06, plus any spin–orbit shift from r²SCAN in VASP, lined up by the atoms' potentials in each slab's middle, and followed to the interface along any field there.", "check_against_measurements": {"summary": "The valence offsets were compared with published measurements on 103 pairs, whatever face was measured, and the conduction offsets on 40, many of them derived from measured gaps. They were 0.91 and 0.93 eV off (root mean square). Half of the valence offsets were within 0.38 eV, but 19 missed by over 1 eV, and the worst by 3.9 eV. Sorted afterwards, those with a face that is said to be made neutral by a partly filled plane, or with a warning of a field, did no better than predicting no change, and those with a gap of over 6 eV were about 1.2 eV off. The work and the dipole are unchecked. About a fifth of the library was added after this comparison: most of its magnets, ordered alloys and semimetals, every crystal of over 24 atoms, and those with Pr, Nd or a noble gas.", "properties": {"valence offset": {"bar": "missed, with a mean error in a change of 0.92 eV, against a bar of 0.35 and 1.76 for predicting no change", "least_change_taken_as_resolved": "0.95 eV"}, "conduction offset": {"bar": "missed, with a mean error in a change of 0.70 eV, against a bar of 0.35 and 1.42 for predicting no change", "least_change_taken_as_resolved": "0.95 eV"}}}, "known_limit": "Where our DFT code holds a lanthanide's 4f shell in the core, it uses pslibrary's PAW files with an added f projector. That projector was set by agreement with VASP, so a repeat in VASP isn't wholly independent. Our DFT code often warns that a k-mesh, which is shifted off Γ, lacks the crystal's symmetry. For 107 bulk crystals with that warning, the HSE06 gaps were within 0.1 eV of VASP's. Its effect on the slabs is untested.", "warnings": ["The 4f electrons of Sm are held in the core, as for a trivalent atom, by pslibrary's PAW files with an added f projector that was set by agreement with VASP.", "Nothing tests how far the two crystals would react in time, or whether this interface could be grown. Other faces, endings or oxygen contents can give very different values."], "caution": "Some of these results are doubtful; see the notes after them.", "substrate": {"formula": "GaP", "space_group": "F-43m", "lattice_lengths_A": [5.434, 5.434, 5.434], "face": "(100)", "cells_in_the_ending": 2, "outer_planes_before_relaxing": "Ga, P₂ at 1.4 Å, Ga₂ at 2.7 Å", "on_the_relaxed_bare_face": "each element's outermost atom lies at a depth of 0.0 Å for Ga and 0.2 Å for P", "hse06_gap_eV": 2.21, "r2scan_rvv10_gap_without_spin_orbit_coupling_eV": 1.79, "spin_orbit_coupling_included": true, "bare_ionisation_energy_eV": 5.29, "bare_electron_affinity_eV": 3.08}, "film": {"formula": "SmSF", "space_group": "P4/nmm", "lattice_lengths_A": [3.866, 3.866, 6.854], "face": "(001)", "cells_in_the_ending": 1, "outer_planes_before_relaxing": "S, Sm at 0.9 Å, F₂ at 2.4 Å", "on_the_relaxed_bare_face": "each element's outermost atom lies at a depth of 0.0 Å for S, 1.0 Å for Sm and 2.5 Å for F", "note": "The lattice lengths are the unstrained crystal's, and the bare levels the strained film's.", "hse06_gap_eV": 2.04, "r2scan_rvv10_gap_without_spin_orbit_coupling_eV": 1.6, "spin_orbit_coupling_included": true, "bare_ionisation_energy_eV": 7.14, "bare_electron_affinity_eV": 5.1}, "fit": "2 cells of SmSF(001) on 2 of GaP(100), with [1-10] along [001], in 29.5 Å² and 64 atoms; the film is strained by −0.6% and −0.6% in the plane and +0.7% along its normal", "values": {"valence_offset_eV": -1.88, "conduction_offset_eV": -2.06, "work_of_separation_J_per_m2": 1.02, "shortest_distance_across_A": 2.57, "interface_dipole_eV": -0.03, "alignment": "staggered (type II), with the lower conduction edge in SmSF and the higher valence edge in GaP"}, "standard_errors": {"valence_offset_eV": 0.2, "conduction_offset_eV": 0.2, "interface_dipole_eV": 0.2}, "definitions": {"valence_offset_eV": "The film's valence edge less the substrate's.", "conduction_offset_eV": "The film's conduction edge less the substrate's.", "work_of_separation_J_per_m2": "The energy to part the interface into two relaxed slabs, with the film still strained.", "shortest_distance_across_A": "The shortest distance between an atom of the substrate and one of the film.", "interface_dipole_eV": "How far joining raises the film's levels against the substrate's, from where a common vacuum level puts them.", "standard_errors": "Rough allowances for tied endings, a field in a slab, charge in r²SCAN's bands or a semimetal's gap on the k-mesh. They aren't statistical, and leave out the method's own error."}, "search": ["the learned potential PET-MAD, with D3's dispersion, relaxed 32 placings of 2 pairs of endings, and has a work of separation of 1.06 J/m² for this one", "GaP(100) is made neutral by a partly filled outer plane, and ends, before relaxing and in 2 cells of its face, in Ga, P₂ at 1.4 Å, Ga₂ at 2.7 Å", "SmSF ends, before relaxing and in one cell of its face, in S, Sm at 0.9 Å, F₂ at 2.4 Å", "the potential has no spin, and was given Y in place of Sm"], "other_endings": ["in the same DFT with GaP ending in P, Ga₂ at 1.4 Å, P₂ at 2.7 Å, which ranks 1.00 J/m² behind: valence offset −0.16 eV, conduction offset −0.34 eV, dipole +0.28 eV and work of separation 0.39 J/m², with a bare ionisation energy of 6.70 eV for GaP and Sm–P nearest across (its joined cell's furthest atom, of P, moved 0.77 Å; less sure, for states deep in a bare slab's gap)"], "bonding": "shortest distance across 2.57 Å (S–Ga, the film's atom first); contacts within 1.17 times their covalent radii and 0.7 Å of both atoms' shortest: S–Ga 6.8 per nm² at 2.57 Å, Sm–P 6.8 per nm² at 3.15 Å", "structure": {"cell_A": [[3.843, 3.843, 0.0], [-3.843, 3.843, 0.0], [0.0, 0.0, 50.4]], "symbols": "Ga P P Ga Ga P P Ga Ga P P Ga Ga P P Ga Ga P P Ga Ga P P Ga Ga P P Ga S Sm F F Sm S S Sm F F Sm S S Sm F F Sm S S Sm F F Sm S S Sm F F Sm S S Sm F F Sm S", "substrate_atoms": 28, "positions_from_the_learned_potential_A": [[1.92, 1.92, 6.56], [-1.92, 3.59, 6.69], [1.92, 4.1, 6.69], [-3.84, 3.84, 8.14], [0.0, 3.84, 8.14], [-0.0, 5.76, 9.52], [0.01, 1.92, 9.53], [-1.92, 5.76, 10.88], [-1.92, 1.92, 10.87], [-1.92, 3.84, 12.23], [1.92, 3.84, 12.23], [-0.0, 0.0, 13.59], [0.0, 3.84, 13.59], [0.0, 5.76, 14.95], [0.0, 1.92, 14.95], [-1.92, 5.76, 16.31], [-1.92, 1.92, 16.31], [-1.92, 3.84, 17.67], [1.92, 3.84, 17.67], [0.0, 0.0, 19.05], [0.0, 3.85, 19.02], [0.0, 5.75, 20.37], [0.0, 1.94, 20.38], [-1.92, 5.76, 21.75], [-1.92, 1.92, 21.75], [-2.18, 3.84, 23.13], [2.18, 3.84, 23.13], [-0.0, 3.84, 23.61], [-1.92, 3.85, 43.84], [0.0, 5.77, 42.9], [1.93, 1.93, 41.38], [0.01, 3.85, 41.38], [-1.92, 3.85, 39.85], [0.0, 5.77, 39.04], [-1.92, 3.84, 37.01], [0.0, 5.77, 36.14], [1.92, 1.93, 34.58], [0.0, 3.84, 34.58], [-1.92, 3.85, 33.01], [0.0, 5.77, 32.14], [-1.92, 3.84, 30.11], [0.0, 5.75, 29.32], [-1.92, 5.76, 27.76], [0.0, 3.84, 27.81], [-1.94, 3.84, 26.25], [0.0, 5.65, 25.4], [1.92, 3.85, 43.84], [0.0, 1.93, 42.9], [-1.92, 1.93, 41.38], [-3.84, 3.85, 41.38], [1.92, 3.85, 39.85], [0.0, 1.92, 39.04], [1.92, 3.84, 37.01], [0.0, 1.92, 36.14], [-1.92, 1.93, 34.58], [-3.84, 3.84, 34.58], [1.92, 3.85, 33.01], [0.0, 1.92, 32.14], [1.92, 3.84, 30.11], [0.0, 1.94, 29.32], [-1.92, 1.92, 27.76], [-3.84, 3.85, 27.7], [1.95, 3.84, 26.24], [0.0, 2.03, 25.39]], "relaxed_positions_A": [[1.92, 1.92, 6.56], [-1.92, 3.59, 6.69], [1.92, 4.1, 6.69], [-3.84, 3.84, 8.14], [0.0, 3.84, 8.14], [-0.0, 5.76, 9.52], [0.01, 1.92, 9.53], [-1.92, 5.76, 10.88], [-1.92, 1.92, 10.87], [-1.92, 3.84, 12.23], [1.92, 3.84, 12.23], [0.0, 0.0, 13.59], [0.0, 3.84, 13.59], [0.0, 5.76, 14.95], [0.0, 1.92, 14.95], [-1.92, 5.76, 16.31], [-1.92, 1.92, 16.31], [-1.92, 3.84, 17.67], [1.92, 3.84, 17.67], [0.0, 0.0, 19.04], [0.0, 3.84, 19.02], [0.0, 5.75, 20.39], [0.0, 1.94, 20.39], [-1.92, 5.76, 21.76], [-1.92, 1.92, 21.76], [-2.18, 3.84, 23.15], [2.18, 3.84, 23.15], [0.0, 3.84, 23.6], [-1.92, 3.85, 44.0], [0.0, 5.77, 43.06], [1.92, 1.93, 41.55], [0.0, 3.85, 41.55], [-1.92, 3.84, 40.01], [0.0, 5.77, 39.2], [-1.92, 3.84, 37.18], [0.0, 5.76, 36.3], [1.92, 1.92, 34.74], [0.0, 3.84, 34.74], [-1.92, 3.84, 33.17], [0.0, 5.77, 32.3], [-1.92, 3.84, 30.27], [0.0, 5.76, 29.41], [-1.92, 5.76, 27.84], [0.0, 3.84, 27.88], [-1.95, 3.84, 26.29], [0.0, 5.68, 25.4], [1.92, 3.85, 44.0], [0.0, 1.92, 43.06], [-1.92, 1.93, 41.55], [-3.84, 3.85, 41.55], [1.92, 3.84, 40.01], [0.0, 1.92, 39.2], [1.92, 3.84, 37.18], [0.0, 1.92, 36.3], [-1.92, 1.92, 34.74], [-3.84, 3.84, 34.74], [1.92, 3.84, 33.17], [0.0, 1.92, 32.3], [1.92, 3.84, 30.27], [0.0, 1.93, 29.41], [-1.92, 1.92, 27.84], [-3.84, 3.84, 27.81], [1.95, 3.84, 26.29], [0.0, 2.01, 25.4]], "largest_force_eV_per_A": 0.026}, "notes_on_the_results": {"warnings": ["GaP's bare levels, and so the dipole, are those of its partly filled plane, and may be far from a real surface's. So may the line-up, where the crystals hardly bond.", "In r²SCAN's narrower gaps the two crystals' bands overlap, so charge that passes between them may make the offsets too small."]}, "run_times": ["structure search with the learned potential PET-MAD and D3 (64 atoms): 153 s on 16 vCPUs (AMD EPYC).", "r²SCAN+rVV10 potentials and edges of a bulk crystal in our DFT code, 2 runs (2 to 6 atoms): 3 to 4 s each on 16 vCPUs (AMD EPYC).", "HSE06 band edges of a bulk crystal in our DFT code (2 atoms): 8 s on 16 vCPUs (Intel Xeon).", "HSE06 band edges of a bulk crystal in our DFT code (6 atoms): 72 s on 16 vCPUs (Intel Xeon).", "r²SCAN+rVV10 relaxation of a slab in our DFT code, 5 runs (28 to 64 atoms): 24 to 222 s each on 16 vCPUs (AMD EPYC).", "r²SCAN+rVV10 single point of a slab in our DFT code, 5 runs (28 to 64 atoms): 10 to 62 s each on 16 vCPUs (AMD EPYC, Intel Xeon)."]}